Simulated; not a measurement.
{"material": "I4/mmm Sr₄As₂O(001) on I-42d ZnGeAs₂(100)", "family": "junctions of semiconductors and insulators", "design": {"substrate": "ZnGeAs2", "film": "Sr4As2O", "fit": 1}, "method": "One abrupt interface between two stoichiometric slabs in vacuum, at 0 K, with the film strained to the substrate. Indices are on the axes of each space group's standard setting. Each crystal was relaxed beforehand in r²SCAN+rVV10 in VASP. The learned potential PET-MAD ranked its faces and endings, and with D3 chose the arrangement, and but for magnetic metals and some other magnets set the film's thinning and inner displacements and each slab's far face, which DFT holds as they are. r²SCAN+rVV10 in our DFT code (PAW, 480 eV, dipole correction) relaxed up to 6 Å on each side of the interface, and the same atoms of each slab alone, for up to three pairs of endings. The values are those of the pair with the highest work of separation less the cost of its two cuts, which is the potential's less what the bare slabs gain in DFT. Band edges are those of the unstrained bulk crystals in HSE06, plus any spin–orbit shift from r²SCAN in VASP, lined up by the atoms' potentials in each slab's middle, and followed to the interface along any field there.", "check_against_measurements": {"summary": "The valence offsets were compared with published measurements on 103 pairs, whatever face was measured, and the conduction offsets on 40, many of them derived from measured gaps. They were 0.91 and 0.93 eV off (root mean square). Half of the valence offsets were within 0.38 eV, but 19 missed by over 1 eV, and the worst by 3.9 eV. Sorted afterwards, those with a face that is said to be made neutral by a partly filled plane, or with a warning of a field, did no better than predicting no change, and those with a gap of over 6 eV were about 1.2 eV off. The work and the dipole are unchecked. About a fifth of the library was added after this comparison: most of its magnets, ordered alloys and semimetals, every crystal of over 24 atoms, and those with Pr, Nd or a noble gas.", "properties": {"valence offset": {"bar": "missed, with a mean error in a change of 0.92 eV, against a bar of 0.35 and 1.76 for predicting no change", "least_change_taken_as_resolved": "0.95 eV"}, "conduction offset": {"bar": "missed, with a mean error in a change of 0.70 eV, against a bar of 0.35 and 1.42 for predicting no change", "least_change_taken_as_resolved": "0.95 eV"}}}, "warnings": ["Nothing tests how far the two crystals would react in time, or whether this interface could be grown. Other faces, endings or oxygen contents can give very different values."], "caution": "Some of these results are doubtful; see the notes after them.", "substrate": {"formula": "ZnGeAs2", "space_group": "I-42d", "lattice_lengths_A": [5.655, 5.655, 11.166], "face": "(100)", "cells_in_the_ending": 1, "outer_planes_before_relaxing": "ZnGe, As₄ at 1.4 Å, Zn₂Ge₂ at 2.8 Å (the cut goes through a plane of Zn₂Ge₂, and leaves it partly filled, with ZnGe)", "on_the_relaxed_bare_face": "each element's outermost atom lies at a depth of 0.0 Å for Ge, 1.3 Å for Zn and 1.5 Å for As", "hse06_gap_eV": 1.02, "r2scan_rvv10_gap_without_spin_orbit_coupling_eV": 0.65, "spin_orbit_coupling_included": true, "bare_ionisation_energy_eV": 4.57, "bare_electron_affinity_eV": 3.55}, "film": {"formula": "Sr4As2O", "space_group": "I4/mmm", "lattice_lengths_A": [4.839, 4.839, 16.302], "face": "(001)", "cells_in_the_ending": 1, "outer_planes_before_relaxing": "Sr, As at 0.6 Å, Sr₂O at 2.8 Å", "on_the_relaxed_bare_face": "each element's outermost atom lies at a depth of 0.0 Å for Sr, 0.5 Å for As and 2.5 Å for O", "note": "The lattice lengths are the unstrained crystal's, and the bare levels the strained film's.", "hse06_gap_eV": 1.75, "r2scan_rvv10_gap_without_spin_orbit_coupling_eV": 1.52, "spin_orbit_coupling_included": true, "bare_ionisation_energy_eV": 3.94, "bare_electron_affinity_eV": 2.2}, "fit": "5 cells of Sr₄As₂O(001) on 2 of ZnGeAs₂(100), with [120] along [001], in 126.3 Å² and 233 atoms; the film is strained by +4.5% and +3.2% in the plane and −1.6% along its normal", "values": {"valence_offset_eV": -0.52, "conduction_offset_eV": 0.21, "work_of_separation_J_per_m2": 1.09, "shortest_distance_across_A": 2.36, "interface_dipole_eV": -1.15, "alignment": "straddling (type I), with the lower conduction edge in ZnGeAs₂ and the higher valence edge in ZnGeAs₂"}, "standard_errors": {}, "definitions": {"valence_offset_eV": "The film's valence edge less the substrate's.", "conduction_offset_eV": "The film's conduction edge less the substrate's.", "work_of_separation_J_per_m2": "The energy to part the interface into two relaxed slabs, with the film still strained.", "shortest_distance_across_A": "The shortest distance between an atom of the substrate and one of the film.", "interface_dipole_eV": "How far joining raises the film's levels against the substrate's, from where a common vacuum level puts them."}, "search": ["the learned potential PET-MAD, with D3's dispersion, relaxed 32 placings of 2 pairs of endings, and has a work of separation of 1.18 J/m² for this one", "ZnGeAs₂ ends, before relaxing and in one cell of its face, in ZnGe, As₄ at 1.4 Å, Zn₂Ge₂ at 2.8 Å (the cut goes through a plane of Zn₂Ge₂, and leaves it partly filled, with ZnGe)", "Sr₄As₂O ends, before relaxing and in one cell of its face, in Sr, As at 0.6 Å, Sr₂O at 2.8 Å"], "other_endings": ["in the same DFT with ZnGeAs₂ ending in As₂, Zn₂Ge₂ at 1.4 Å, As₄ at 2.8 Å (the cut goes through a plane of As₄, and leaves it partly filled, with As₂), which ranks 0.09 J/m² behind: valence offset −0.48 eV, conduction offset +0.24 eV, dipole −1.56 eV and work of separation 0.91 J/m², with a bare ionisation energy of 5.01 eV for ZnGeAs₂ and As–As nearest across (its joined cell's furthest atom, of Sr, moved 1.94 Å; less sure, for a rearranged joined cell and the start of a reaction or of mixing)"], "bonding": "shortest distance across 2.36 Å (As–Zn, the film's atom first); contacts within 1.17 times their covalent radii and 0.7 Å of both atoms' shortest: As–Zn 1.6 per nm² at 2.36–2.50 Å, As–Ge 0.8 per nm² at 2.39 Å, As–As 0.8 per nm² at 2.59 Å, Sr–As 9.5 per nm² at 2.94–3.56 Å, Sr–Ge 2.4 per nm² at 3.32–3.58 Å, Sr–Zn 1.6 per nm² at 3.44–3.47 Å", "structure": {"cell_A": [[0.0, 11.166, 0.0], [-11.31, 0.0, 0.0], [0.0, 0.0, 60.48]], "symbols": "Zn Ge As As As As Zn Zn Ge Ge As As As As Zn Zn Ge Ge As As As As Zn Zn Ge Ge As As As As Zn Zn Ge Ge As As As As Zn Zn Ge Ge As As As As Zn Zn Ge Ge As As As As Zn Zn Ge Ge As As As As Zn Ge Zn Ge As As As As Zn Zn Ge Ge As As As As Zn Zn Ge Ge As As As As Zn Zn Ge Ge As As As As Zn Zn Ge Ge As As As As Zn Zn Ge Ge As As As As Zn Zn Ge Ge As As As As Zn Zn Ge Ge As As As As Zn Ge Sr As Sr Sr O As Sr Sr As Sr Sr O As Sr Sr As Sr Sr O As Sr Sr As Sr Sr O As Sr Sr As Sr Sr O As Sr Sr As Sr Sr O As Sr Sr As Sr Sr O As Sr Sr As Sr Sr O As Sr Sr As Sr Sr O As Sr Sr As Sr Sr O As Sr Sr As Sr Sr O As Sr Sr As Sr Sr O As Sr Sr As Sr Sr O As Sr Sr As Sr Sr O As Sr Sr As Sr Sr O As Sr", "substrate_atoms": 128, "positions_from_the_learned_potential_A": [[-5.65, 0.01, 8.93], [-0.44, 6.12, 7.43], [-0.81, 4.76, 9.34], [-3.95, 1.56, 9.07], [-4.68, 6.55, 9.39], [-1.65, 9.55, 9.23], [-2.74, 5.55, 10.69], [-5.5, 2.69, 10.61], [-2.9, 0.02, 10.65], [-5.73, 8.37, 10.73], [-4.25, 9.75, 12.11], [-1.45, 6.99, 12.17], [-1.41, 1.41, 12.06], [-4.21, 4.17, 12.1], [-5.66, 0.0, 13.52], [-2.83, 8.37, 13.52], [-5.66, 5.58, 13.52], [-2.83, 2.79, 13.52], [-1.41, 4.19, 14.93], [-4.24, 1.4, 14.93], [-4.24, 6.98, 14.93], [-1.41, 9.77, 14.94], [-2.83, 5.58, 16.35], [-0.0, 2.79, 16.35], [-2.83, 0.0, 16.35], [-5.66, 8.37, 16.35], [-4.24, 9.77, 17.76], [-1.41, 6.98, 17.76], [-1.42, 1.4, 17.76], [-4.24, 4.19, 17.76], [-5.66, 0.0, 19.17], [-2.83, 8.37, 19.17], [-0.0, 5.58, 19.17], [-2.83, 2.79, 19.17], [-1.41, 4.19, 20.58], [-4.24, 1.4, 20.59], [-4.24, 6.98, 20.59], [-1.41, 9.77, 20.59], [-2.83, 5.58, 22.0], [-5.66, 2.79, 22.0], [-2.83, 0.0, 22.0], [-5.66, 8.37, 22.0], [-4.24, 9.77, 23.41], [-1.41, 6.98, 23.42], [-1.42, 1.4, 23.42], [-4.24, 4.19, 23.42], [-5.63, 0.03, 24.8], [-2.81, 8.39, 24.79], [-5.67, 5.54, 24.85], [-2.84, 2.77, 24.85], [-1.42, 4.17, 26.28], [-4.27, 1.39, 26.26], [-4.22, 6.98, 26.15], [-1.39, 9.8, 26.17], [-2.84, 5.64, 27.64], [-5.66, 2.74, 27.81], [-2.86, 11.07, 27.63], [-5.72, 8.32, 27.49], [-4.34, 9.64, 28.97], [-1.03, 6.84, 28.96], [-1.78, 1.3, 29.33], [-4.46, 4.56, 29.13], [-2.94, 7.85, 29.95], [-3.99, 2.37, 29.95], [-11.3, 0.01, 8.93], [-6.1, 6.12, 7.43], [-6.47, 4.76, 9.34], [-9.6, 1.56, 9.07], [-10.33, 6.55, 9.39], [-7.3, 9.55, 9.23], [-8.4, 5.55, 10.69], [-11.15, 2.69, 10.61], [-8.55, 0.02, 10.65], [-0.08, 8.37, 10.73], [-9.91, 9.75, 12.11], [-7.11, 6.99, 12.17], [-7.07, 1.41, 12.06], [-9.87, 4.17, 12.1], [0.0, 0.0, 13.52], [-8.48, 8.37, 13.52], [0.0, 5.58, 13.52], [-8.48, 2.79, 13.52], [-7.07, 4.19, 14.93], [-9.89, 1.4, 14.93], [-9.9, 6.98, 14.93], [-7.07, 9.77, 14.94], [-8.48, 5.58, 16.35], [-5.66, 2.79, 16.35], [-8.48, 0.0, 16.35], [0.0, 8.37, 16.35], [-9.9, 9.77, 17.76], [-7.07, 6.98, 17.76], [-7.07, 1.4, 17.76], [-9.9, 4.19, 17.76], [0.0, 0.0, 19.17], [-8.48, 8.37, 19.17], [-5.66, 5.58, 19.17], [-8.48, 2.79, 19.17], [-7.07, 4.19, 20.58], [-9.89, 1.4, 20.59], [-9.9, 6.98, 20.59], [-7.07, 9.77, 20.59], [-8.48, 5.58, 22.0], [-11.31, 2.79, 22.0], [-8.48, 0.0, 22.0], [0.0, 8.37, 22.0], [-9.9, 9.77, 23.41], [-7.07, 6.98, 23.42], [-7.07, 1.4, 23.42], [-9.9, 4.19, 23.42], [-11.27, 0.05, 24.84], [-8.48, 8.37, 24.79], [-0.01, 5.56, 24.83], [-8.49, 2.8, 24.86], [-7.1, 4.15, 26.33], [-9.92, 1.45, 26.35], [-9.85, 6.93, 26.16], [-7.07, 9.81, 26.12], [-8.55, 5.62, 27.75], [-0.18, 2.72, 27.84], [-8.37, 0.04, 27.64], [-11.26, 8.36, 27.49], [-9.88, 9.77, 28.94], [-6.91, 6.9, 28.94], [-6.94, 1.11, 29.37], [-9.82, 4.14, 29.37], [-7.92, 8.71, 30.1], [-7.57, 3.4, 30.12], [-1.69, 3.5, 53.05], [-5.08, 2.36, 52.55], [-2.82, 1.26, 50.4], [-3.95, 4.6, 50.4], [-1.69, 3.49, 50.49], [-5.08, 2.37, 48.22], [-8.47, 1.26, 47.6], [-5.08, 2.37, 45.12], [-1.69, 3.49, 44.51], [-3.95, 4.61, 42.35], [-2.82, 1.25, 42.35], [-5.08, 2.37, 42.35], [-1.69, 3.49, 40.2], [-5.08, 2.37, 39.58], [-1.69, 3.49, 37.1], [-5.08, 2.37, 36.49], [-2.72, 1.3, 34.47], [-3.9, 4.61, 34.39], [-1.65, 3.53, 34.7], [-4.68, 2.35, 32.3], [-10.09, 1.16, 30.51], [-6.21, 5.73, 53.05], [-9.61, 4.6, 52.55], [-7.34, 3.49, 50.4], [-8.48, 6.84, 50.4], [-6.21, 5.72, 50.49], [-9.61, 4.6, 48.22], [-1.69, 3.49, 47.6], [-9.61, 4.6, 45.12], [-6.21, 5.72, 44.51], [-8.47, 6.84, 42.35], [-7.34, 3.49, 42.35], [-9.61, 4.61, 42.35], [-6.21, 5.72, 40.2], [-9.6, 4.61, 39.58], [-6.21, 5.72, 37.1], [-9.61, 4.6, 36.49], [-7.37, 3.43, 34.15], [-8.49, 6.83, 34.34], [-6.21, 5.66, 34.3], [-9.91, 4.54, 31.92], [-1.63, 4.45, 30.68], [-3.95, 10.2, 53.05], [-7.34, 9.06, 52.55], [-5.08, 7.95, 50.4], [-6.21, 0.14, 50.4], [-3.95, 10.19, 50.49], [-7.34, 9.07, 48.22], [-10.73, 7.96, 47.6], [-7.34, 9.07, 45.12], [-3.95, 10.19, 44.51], [-6.21, 0.14, 42.35], [-5.08, 7.95, 42.35], [-7.34, 9.07, 42.35], [-3.95, 10.19, 40.2], [-7.34, 9.07, 39.58], [-3.95, 10.19, 37.1], [-7.34, 9.07, 36.49], [-5.12, 8.0, 34.37], [-6.28, 0.16, 34.25], [-3.98, 10.23, 34.42], [-7.4, 8.98, 32.38], [-10.98, 8.18, 31.5], [-8.48, 1.26, 53.05], [-0.56, 0.13, 52.55], [-9.6, 10.19, 50.4], [-10.74, 2.37, 50.4], [-8.48, 1.25, 50.49], [-0.56, 0.14, 48.22], [-3.95, 10.19, 47.6], [-0.56, 0.14, 45.12], [-8.48, 1.25, 44.51], [-10.73, 2.37, 42.35], [-9.61, 10.19, 42.35], [-0.56, 0.14, 42.35], [-8.47, 1.25, 40.2], [-0.56, 0.14, 39.58], [-8.47, 1.25, 37.1], [-0.56, 0.14, 36.49], [-9.59, 10.2, 34.37], [-10.77, 2.32, 34.3], [-8.47, 1.29, 34.64], [-0.62, 11.07, 32.49], [-3.66, 10.52, 31.76], [-10.74, 7.96, 53.05], [-2.82, 6.83, 52.55], [-0.56, 5.72, 50.4], [-1.69, 9.07, 50.4], [-10.74, 7.95, 50.49], [-2.82, 6.84, 48.22], [-6.21, 5.72, 47.6], [-2.82, 6.84, 45.12], [-10.74, 7.95, 44.51], [-1.69, 9.07, 42.35], [-0.56, 5.72, 42.35], [-2.82, 6.84, 42.35], [-10.74, 7.95, 40.2], [-2.82, 6.84, 39.58], [-10.74, 7.95, 37.1], [-2.82, 6.84, 36.49], [-0.58, 5.71, 34.36], [-1.69, 9.06, 34.5], [-10.75, 7.9, 34.49], [-2.9, 7.0, 32.28], [-5.94, 5.84, 31.56]], "relaxed_positions_A": [[-5.65, 0.01, 8.93], [-0.44, 6.12, 7.43], [-0.81, 4.76, 9.34], [-3.95, 1.56, 9.07], [-4.68, 6.55, 9.39], [-1.65, 9.55, 9.23], [-2.74, 5.55, 10.69], [-5.5, 2.69, 10.61], [-2.9, 0.02, 10.65], [-5.73, 8.37, 10.73], [-4.25, 9.75, 12.11], [-1.45, 6.99, 12.17], [-1.41, 1.41, 12.06], [-4.21, 4.17, 12.1], [-5.66, 0.0, 13.52], [-2.83, 8.37, 13.52], [-5.66, 5.58, 13.52], [-2.83, 2.79, 13.52], [-1.41, 4.19, 14.93], [-4.24, 1.4, 14.93], [-4.24, 6.98, 14.93], [-1.41, 9.77, 14.94], [-2.83, 5.58, 16.35], [0.0, 2.79, 16.35], [-2.83, 0.0, 16.35], [-5.66, 8.37, 16.35], [-4.24, 9.77, 17.76], [-1.41, 6.98, 17.76], [-1.42, 1.4, 17.76], [-4.24, 4.19, 17.76], [-5.66, 0.0, 19.17], [-2.83, 8.37, 19.17], [0.0, 5.58, 19.17], [-2.83, 2.79, 19.17], [-1.41, 4.19, 20.58], [-4.24, 1.4, 20.59], [-4.24, 6.98, 20.59], [-1.41, 9.77, 20.59], [-2.83, 5.58, 22.0], [-5.66, 2.79, 22.0], [-2.83, 0.0, 22.0], [-5.66, 8.37, 22.0], [-4.24, 9.77, 23.41], [-1.41, 6.98, 23.42], [-1.42, 1.4, 23.42], [-4.24, 4.19, 23.42], [-5.63, 0.03, 24.8], [-2.82, 8.38, 24.79], [-5.66, 5.56, 24.85], [-2.84, 2.78, 24.85], [-1.42, 4.18, 26.27], [-4.27, 1.39, 26.27], [-4.22, 6.99, 26.17], [-1.39, 9.81, 26.15], [-2.81, 5.65, 27.63], [-5.63, 2.77, 27.79], [-2.86, 11.06, 27.61], [-5.72, 8.33, 27.51], [-4.33, 9.66, 28.98], [-1.02, 6.89, 28.95], [-1.76, 1.27, 29.32], [-4.41, 4.57, 29.15], [-2.95, 7.85, 29.95], [-3.85, 2.46, 30.05], [-11.3, 0.01, 8.93], [-6.1, 6.12, 7.43], [-6.47, 4.76, 9.34], [-9.6, 1.56, 9.07], [-10.33, 6.55, 9.39], [-7.3, 9.55, 9.23], [-8.4, 5.55, 10.69], [-11.15, 2.69, 10.61], [-8.55, 0.02, 10.65], [-0.08, 8.37, 10.73], [-9.91, 9.75, 12.11], [-7.11, 6.99, 12.17], [-7.07, 1.41, 12.06], [-9.87, 4.17, 12.1], [0.0, 0.0, 13.52], [-8.48, 8.37, 13.52], [0.0, 5.58, 13.52], [-8.48, 2.79, 13.52], [-7.07, 4.19, 14.93], [-9.89, 1.4, 14.93], [-9.9, 6.98, 14.93], [-7.07, 9.77, 14.94], [-8.48, 5.58, 16.35], [-5.66, 2.79, 16.35], [-8.48, 0.0, 16.35], [0.0, 8.37, 16.35], [-9.9, 9.77, 17.76], [-7.07, 6.98, 17.76], [-7.07, 1.4, 17.76], [-9.9, 4.19, 17.76], [0.0, 0.0, 19.17], [-8.48, 8.37, 19.17], [-5.66, 5.58, 19.17], [-8.48, 2.79, 19.17], [-7.07, 4.19, 20.58], [-9.89, 1.4, 20.59], [-9.9, 6.98, 20.59], [-7.07, 9.77, 20.59], [-8.48, 5.58, 22.0], [-11.31, 2.79, 22.0], [-8.48, 0.0, 22.0], [0.0, 8.37, 22.0], [-9.9, 9.77, 23.41], [-7.07, 6.98, 23.42], [-7.07, 1.4, 23.42], [-9.9, 4.19, 23.42], [-11.26, 0.07, 24.83], [-8.47, 8.38, 24.79], [-0.01, 5.56, 24.82], [-8.49, 2.8, 24.86], [-7.1, 4.18, 26.34], [-9.91, 1.45, 26.35], [-9.86, 6.96, 26.15], [-7.06, 9.81, 26.14], [-8.58, 5.66, 27.73], [-0.2, 2.7, 27.81], [-8.37, 0.05, 27.64], [-11.26, 8.4, 27.48], [-9.91, 9.81, 28.94], [-6.94, 6.92, 28.95], [-6.93, 1.11, 29.35], [-9.82, 4.13, 29.35], [-7.94, 8.75, 30.11], [-7.56, 3.41, 30.04], [-1.7, 3.48, 53.07], [-5.09, 2.34, 52.56], [-2.83, 1.24, 50.41], [-3.96, 4.58, 50.42], [-1.7, 3.47, 50.51], [-5.09, 2.35, 48.23], [-8.48, 1.24, 47.61], [-5.09, 2.35, 45.14], [-1.7, 3.47, 44.52], [-3.96, 4.59, 42.37], [-2.83, 1.23, 42.37], [-5.09, 2.35, 42.36], [-1.7, 3.47, 40.21], [-5.09, 2.35, 39.59], [-1.7, 3.47, 37.12], [-5.09, 2.35, 36.51], [-2.73, 1.27, 34.48], [-3.9, 4.59, 34.4], [-1.67, 3.5, 34.7], [-4.77, 2.29, 32.26], [-10.12, 1.17, 30.56], [-6.22, 5.71, 53.07], [-9.61, 4.58, 52.56], [-7.35, 3.47, 50.41], [-8.48, 6.82, 50.42], [-6.22, 5.7, 50.51], [-9.61, 4.58, 48.23], [-1.69, 3.47, 47.61], [-9.61, 4.59, 45.14], [-6.22, 5.7, 44.52], [-8.48, 6.82, 42.37], [-7.35, 3.47, 42.37], [-9.61, 4.59, 42.36], [-6.22, 5.7, 40.21], [-9.61, 4.59, 39.59], [-6.22, 5.7, 37.12], [-9.61, 4.59, 36.51], [-7.39, 3.42, 34.21], [-8.49, 6.83, 34.37], [-6.22, 5.65, 34.33], [-9.85, 4.47, 31.92], [-1.52, 4.55, 30.67], [-3.96, 10.18, 53.07], [-7.35, 9.04, 52.56], [-5.09, 7.94, 50.41], [-6.22, 0.12, 50.42], [-3.96, 10.17, 50.51], [-7.35, 9.05, 48.23], [-10.74, 7.94, 47.61], [-7.35, 9.05, 45.14], [-3.96, 10.17, 44.52], [-6.22, 0.12, 42.37], [-5.09, 7.93, 42.37], [-7.35, 9.05, 42.36], [-3.96, 10.17, 40.21], [-7.35, 9.05, 39.59], [-3.96, 10.17, 37.12], [-7.35, 9.05, 36.51], [-5.12, 7.97, 34.42], [-6.29, 0.13, 34.33], [-3.99, 10.2, 34.44], [-7.39, 8.99, 32.39], [-10.95, 8.18, 31.58], [-8.48, 1.24, 53.07], [-0.57, 0.11, 52.56], [-9.61, 10.17, 50.41], [-10.75, 2.35, 50.42], [-8.48, 1.23, 50.51], [-0.57, 0.12, 48.23], [-3.96, 10.17, 47.61], [-0.57, 0.12, 45.14], [-8.48, 1.24, 44.52], [-10.74, 2.35, 42.37], [-9.61, 10.17, 42.37], [-0.57, 0.12, 42.36], [-8.48, 1.23, 40.21], [-0.56, 0.12, 39.59], [-8.48, 1.24, 37.12], [-0.57, 0.12, 36.51], [-9.6, 10.2, 34.39], [-10.78, 2.29, 34.34], [-8.49, 1.28, 34.66], [-0.64, 11.04, 32.52], [-3.71, 10.4, 31.83], [-10.75, 7.94, 53.07], [-2.83, 6.81, 52.56], [-0.56, 5.7, 50.41], [-1.7, 9.05, 50.42], [-10.75, 7.93, 50.51], [-2.83, 6.82, 48.23], [-6.22, 5.7, 47.61], [-2.83, 6.82, 45.14], [-10.75, 7.94, 44.52], [-1.69, 9.05, 42.37], [-0.57, 5.7, 42.37], [-2.83, 6.82, 42.36], [-10.74, 7.93, 40.21], [-2.83, 6.82, 39.59], [-10.74, 7.94, 37.12], [-2.83, 6.82, 36.51], [-0.59, 5.68, 34.4], [-1.69, 9.04, 34.53], [-10.75, 7.88, 34.45], [-2.92, 6.98, 32.29], [-5.94, 5.87, 31.57]], "largest_force_eV_per_A": 0.04}, "notes_on_the_results": {"known_limit": "Our DFT code often warns that a k-mesh, which is shifted off Γ, lacks the crystal's symmetry. For 107 bulk crystals with that warning, the HSE06 gaps were within 0.1 eV of VASP's. Its effect on the slabs is untested. ", "warnings": ["ZnGeAs₂'s bare levels, and so the dipole, are those of its partly filled plane, and may be far from a real surface's. So may the line-up, where the crystals hardly bond.", "The joined cell has rearranged, moving an atom of Sr in Sr₄As₂O by 1.9 Å, and another search could end elsewhere.", "The crystals have begun to react or mix, and the values include that. These atoms have lost at least half of their shortest bonds to their own crystal, and are bonded to the other: 2 Sr of Sr₄As₂O (from O to As)."]}, "run_times": ["structure search with the learned potential PET-MAD and D3 (233 atoms): 1,036 s on 16 vCPUs (AMD EPYC).", "r²SCAN+rVV10 potentials and edges of a bulk crystal in our DFT code, 2 runs (7 to 8 atoms): 7 to 9 s each on 16 vCPUs (Intel Xeon).", "HSE06 band edges of a bulk crystal in our DFT code, 2 runs (7 to 8 atoms): 8 to 28 s each on 16 vCPUs (AMD EPYC, Intel Xeon).", "r²SCAN+rVV10 relaxation of a slab in our DFT code, 5 runs (105 to 233 atoms): 144 to 2,332 s each on 16 vCPUs (AMD EPYC, Intel Xeon).", "r²SCAN+rVV10 single point of a slab in our DFT code, 5 runs (105 to 233 atoms): 97 to 673 s each on 16 vCPUs (Intel Xeon)."]}